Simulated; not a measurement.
{"material": "I4/mmm Ba₄Sb₂O(001) on Fm-3m CaTe(100)", "family": "junctions of semiconductors and insulators", "design": {"substrate": "CaTe", "film": "Ba4Sb2O", "fit": 1}, "method": "One abrupt interface between two stoichiometric slabs in vacuum, at 0 K, with the film strained to the substrate. Indices are on the axes of each space group's standard setting. Each crystal was relaxed beforehand in r²SCAN+rVV10 in VASP. The learned potential PET-MAD ranked its faces and endings, and with D3 chose the arrangement, and but for magnetic metals and some other magnets set the film's thinning and inner displacements and each slab's far face, which DFT holds as they are. r²SCAN+rVV10 in our DFT code (PAW, 480 eV, dipole correction) relaxed up to 6 Å on each side of the interface, and the same atoms of each slab alone, for up to three pairs of endings. The values are those of the pair with the highest work of separation less the cost of its two cuts, which is the potential's less what the bare slabs gain in DFT. Band edges are those of the unstrained bulk crystals in HSE06, plus any spin–orbit shift from r²SCAN in VASP, lined up by the atoms' potentials in each slab's middle, and followed to the interface along any field there.", "check_against_measurements": {"summary": "The valence offsets were compared with published measurements on 103 pairs, whatever face was measured, and the conduction offsets on 40, many of them derived from measured gaps. They were 0.91 and 0.93 eV off (root mean square). Half of the valence offsets were within 0.38 eV, but 19 missed by over 1 eV, and the worst by 3.9 eV. Sorted afterwards, those with a face that is said to be made neutral by a partly filled plane, or with a warning of a field, did no better than predicting no change, and those with a gap of over 6 eV were about 1.2 eV off. The work and the dipole are unchecked. About a fifth of the library was added after this comparison: most of its magnets, ordered alloys and semimetals, every crystal of over 24 atoms, and those with Pr, Nd or a noble gas.", "properties": {"valence offset": {"bar": "missed, with a mean error in a change of 0.92 eV, against a bar of 0.35 and 1.76 for predicting no change", "least_change_taken_as_resolved": "0.95 eV"}, "conduction offset": {"bar": "missed, with a mean error in a change of 0.70 eV, against a bar of 0.35 and 1.42 for predicting no change", "least_change_taken_as_resolved": "0.95 eV"}}}, "known_limit": "Our DFT code often warns that a k-mesh, which is shifted off Γ, lacks the crystal's symmetry. For 107 bulk crystals with that warning, the HSE06 gaps were within 0.1 eV of VASP's. Its effect on the slabs is untested.", "warnings": ["Nothing tests how far the two crystals would react in time, or whether this interface could be grown. Other faces, endings or oxygen contents can give very different values."], "substrate": {"formula": "CaTe", "space_group": "Fm-3m", "lattice_lengths_A": [6.36, 6.36, 6.36], "face": "(100)", "cells_in_the_ending": 1, "outer_planes_before_relaxing": "CaTe, CaTe at 3.2 Å", "on_the_relaxed_bare_face": "each element's outermost atom lies at a depth of 0.0 Å for Te and 0.2 Å for Ca", "hse06_gap_eV": 2.02, "r2scan_rvv10_gap_without_spin_orbit_coupling_eV": 1.9, "spin_orbit_coupling_included": true, "bare_ionisation_energy_eV": 4.66, "bare_electron_affinity_eV": 2.64}, "film": {"formula": "Ba4Sb2O", "space_group": "I4/mmm", "lattice_lengths_A": [5.251, 5.251, 18.231], "face": "(001)", "cells_in_the_ending": 1, "outer_planes_before_relaxing": "Ba, Sb at 0.6 Å", "on_the_relaxed_bare_face": "each element's outermost atom lies at a depth of 0.0 Å for Ba, 0.6 Å for Sb and 2.6 Å for O", "note": "The lattice lengths are the unstrained crystal's, and the bare levels the strained film's.", "hse06_gap_eV": 0.96, "r2scan_rvv10_gap_without_spin_orbit_coupling_eV": 0.91, "spin_orbit_coupling_included": true, "bare_ionisation_energy_eV": 3.13, "bare_electron_affinity_eV": 2.18}, "fit": "4 cells of Ba₄Sb₂O(001) on 5 of CaTe(100), with [100] along [01-3], in 101.1 Å² and 144 atoms; the film is strained by −4.3% and −4.3% in the plane and +2.9% along its normal", "values": {"valence_offset_eV": 0.9, "conduction_offset_eV": -0.17, "work_of_separation_J_per_m2": 0.36, "shortest_distance_across_A": 3.44, "interface_dipole_eV": -0.63, "alignment": "straddling (type I), with the lower conduction edge in Ba₄Sb₂O and the higher valence edge in Ba₄Sb₂O"}, "standard_errors": {}, "definitions": {"valence_offset_eV": "The film's valence edge less the substrate's.", "conduction_offset_eV": "The film's conduction edge less the substrate's.", "work_of_separation_J_per_m2": "The energy to part the interface into two relaxed slabs, with the film still strained.", "shortest_distance_across_A": "The shortest distance between an atom of the substrate and one of the film.", "interface_dipole_eV": "How far joining raises the film's levels against the substrate's, from where a common vacuum level puts them."}, "search": ["the learned potential PET-MAD, with D3's dispersion, relaxed 32 placings, and has a work of separation of 0.33 J/m² for this one", "CaTe ends, before relaxing and in one cell of its face, in CaTe, CaTe at 3.2 Å", "Ba₄Sb₂O ends, before relaxing and in one cell of its face, in Ba, Sb at 0.6 Å"], "other_endings": [], "bonding": "shortest distance across 3.44 Å (Ba–Te, the film's atom first); contacts within 1.17 times their covalent radii and 0.7 Å of both atoms' shortest: Ba–Te 4.9 per nm² at 3.44–3.85 Å, Ba–Ca 4.9 per nm² at 3.58–4.01 Å", "structure": {"cell_A": [[4.497, 8.994, 0.0], [-8.994, 4.497, 0.0], [0.0, 0.0, 57.6]], "symbols": "Ca Te Ca Te Ca Te Ca Te Ca Te Ca Te Ca Te Ca Te Ca Te Ca Te Ca Te Ca Te Ca Te Ca Te Ca Te Ca Te Ca Te Ca Te Ca Te Ca Te Ca Te Ca Te Ca Te Ca Te Ca Te Ca Te Ca Te Ca Te Ca Te Ca Te Ba Sb Ba Ba O Sb Ba Ba Sb Ba Ba O Sb Ba Ba Sb Ba Ba O Sb Ba Ba Sb Ba Ba O Sb Ba Ba Sb Ba Ba O Sb Ba Ba Sb Ba Ba O Sb Ba Ba Sb Ba Ba O Sb Ba Ba Sb Ba Ba O Sb Ba Ba Sb Ba Ba O Sb Ba Ba Sb Ba Ba O Sb Ba Ba Sb Ba Ba O Sb Ba Ba Sb Ba Ba O Sb Ba", "substrate_atoms": 60, "positions_from_the_learned_potential_A": [[-2.24, 6.74, 6.78], [-4.49, 4.5, 6.62], [-4.49, 4.5, 9.82], [-2.25, 6.75, 9.88], [-2.25, 6.75, 13.03], [-4.5, 4.5, 13.03], [-4.5, 4.5, 16.21], [-2.25, 6.75, 16.21], [-2.25, 6.74, 19.34], [-4.51, 4.54, 19.43], [-4.64, 4.72, 22.66], [-2.25, 6.74, 22.49], [-2.24, 11.24, 6.78], [-4.49, 8.99, 6.62], [-4.49, 9.0, 9.82], [-2.25, 11.24, 9.88], [-2.25, 11.24, 13.03], [-4.5, 8.99, 13.03], [-4.5, 8.99, 16.21], [-2.25, 11.24, 16.21], [-2.18, 11.24, 19.41], [-4.45, 9.01, 19.42], [-4.28, 9.13, 22.63], [-2.14, 11.37, 22.6], [-6.74, 6.74, 6.78], [-8.99, 4.5, 6.62], [-8.99, 4.5, 9.82], [-6.74, 6.75, 9.88], [-6.75, 6.75, 13.03], [0.0, 0.0, 13.03], [0.0, 0.0, 16.21], [-6.75, 6.75, 16.21], [-6.74, 6.81, 19.41], [4.49, 8.99, 19.23], [4.49, 8.99, 22.14], [-6.87, 6.85, 22.61], [2.25, 6.74, 6.78], [0.0, 4.5, 6.62], [0.01, 4.5, 9.82], [2.25, 6.75, 9.88], [2.25, 6.75, 13.03], [0.0, 4.5, 13.03], [0.0, 4.5, 16.21], [2.25, 6.75, 16.21], [2.24, 6.68, 19.4], [-0.04, 4.48, 19.43], [-0.22, 4.35, 22.66], [2.37, 6.63, 22.6], [-2.24, 2.25, 6.78], [0.0, 8.99, 6.62], [0.01, 9.0, 9.82], [-2.25, 2.25, 9.88], [-2.25, 2.25, 13.03], [0.0, 8.99, 13.03], [0.0, 8.99, 16.21], [-2.25, 2.25, 16.21], [-2.31, 2.26, 19.4], [0.01, 8.95, 19.42], [0.14, 8.78, 22.63], [-2.36, 2.13, 22.6], [-6.72, 8.99, 50.98], [-1.1, 3.37, 50.35], [-2.22, 1.12, 47.86], [-3.34, 4.49, 47.86], [-4.47, 2.25, 48.33], [-1.1, 3.37, 45.13], [-4.47, 2.24, 44.49], [-1.09, 3.37, 41.59], [-6.71, 8.99, 40.95], [-3.34, 4.49, 38.35], [-2.22, 1.12, 38.35], [-1.1, 3.37, 38.35], [-4.47, 2.24, 35.75], [-1.1, 3.37, 35.11], [-6.72, 8.99, 32.2], [-1.09, 3.37, 31.56], [-2.2, 1.15, 28.78], [-3.33, 4.48, 28.93], [-4.46, 2.25, 28.48], [-1.04, 3.46, 26.32], [-4.46, 2.24, 25.74], [-8.96, 4.5, 50.98], [1.15, 7.87, 50.35], [0.03, 5.62, 47.86], [-1.09, 8.99, 47.86], [-2.22, 6.74, 48.33], [1.15, 7.86, 45.13], [-2.22, 6.74, 44.49], [1.15, 7.86, 41.59], [-8.96, 4.49, 40.95], [-1.1, 8.99, 38.35], [0.03, 5.61, 38.35], [1.15, 7.86, 38.35], [-2.22, 6.74, 35.75], [1.15, 7.86, 35.11], [-8.96, 4.49, 32.2], [1.16, 7.86, 31.56], [0.05, 5.64, 28.92], [-1.11, 9.01, 28.93], [-2.22, 6.74, 28.69], [1.07, 7.92, 26.34], [-2.22, 6.75, 25.89], [-2.22, 6.75, 50.98], [-5.59, 5.62, 50.35], [-6.72, 3.37, 47.86], [-7.84, 6.74, 47.86], [-8.96, 4.5, 48.33], [-5.59, 5.61, 45.13], [-8.97, 4.49, 44.49], [-5.59, 5.61, 41.59], [-2.22, 6.74, 40.95], [-7.84, 6.74, 38.35], [-6.72, 3.37, 38.35], [-5.59, 5.61, 38.35], [-8.97, 4.49, 35.75], [-5.59, 5.62, 35.11], [-2.22, 6.74, 32.2], [-5.59, 5.62, 31.56], [-2.23, 12.34, 28.78], [-7.82, 6.73, 28.79], [-8.96, 4.5, 28.27], [-5.5, 5.56, 26.32], [-8.96, 4.49, 25.69], [-4.47, 2.25, 50.98], [-3.34, 10.11, 50.35], [-4.47, 7.87, 47.86], [-5.59, 11.24, 47.86], [-6.71, 8.99, 48.33], [-3.34, 10.11, 45.13], [-6.72, 8.99, 44.49], [-3.34, 10.11, 41.59], [-4.47, 2.24, 40.95], [-5.59, 11.24, 38.35], [-4.47, 7.86, 38.35], [-3.34, 10.11, 38.35], [-6.72, 8.99, 35.75], [-3.34, 10.11, 35.11], [-4.47, 2.24, 32.2], [-3.34, 10.11, 31.56], [-4.48, 7.85, 28.92], [-5.61, 11.26, 28.8], [-6.71, 8.99, 28.48], [-3.4, 10.03, 26.34], [-6.71, 8.99, 25.75]], "relaxed_positions_A": [[-2.24, 6.74, 6.78], [-4.49, 4.5, 6.62], [-4.49, 4.5, 9.82], [-2.25, 6.75, 9.88], [-2.25, 6.75, 13.03], [-4.5, 4.5, 13.03], [-4.5, 4.5, 16.21], [-2.25, 6.75, 16.21], [-2.25, 6.74, 19.34], [-4.51, 4.53, 19.41], [-4.62, 4.69, 22.61], [-2.25, 6.74, 22.5], [-2.24, 11.24, 6.78], [-4.49, 8.99, 6.62], [-4.49, 9.0, 9.82], [-2.25, 11.24, 9.88], [-2.25, 11.24, 13.03], [-4.5, 8.99, 13.03], [-4.5, 8.99, 16.21], [-2.25, 11.24, 16.21], [-2.19, 11.24, 19.4], [-4.46, 9.01, 19.41], [-4.31, 9.11, 22.59], [-2.16, 11.35, 22.61], [-6.74, 6.74, 6.78], [-8.99, 4.5, 6.62], [-8.99, 4.5, 9.82], [-6.74, 6.75, 9.88], [-6.75, 6.75, 13.03], [0.0, 0.0, 13.03], [0.0, 0.0, 16.21], [-6.75, 6.75, 16.21], [-6.74, 6.8, 19.4], [4.49, 8.99, 19.23], [4.49, 8.99, 22.15], [-6.86, 6.84, 22.61], [2.25, 6.74, 6.78], [0.0, 4.5, 6.62], [0.01, 4.5, 9.82], [2.25, 6.75, 9.88], [2.25, 6.75, 13.03], [0.0, 4.5, 13.03], [0.0, 4.5, 16.21], [2.25, 6.75, 16.21], [2.24, 6.69, 19.4], [-0.04, 4.48, 19.41], [-0.19, 4.37, 22.62], [2.36, 6.65, 22.6], [-2.24, 2.25, 6.78], [0.0, 8.99, 6.62], [0.01, 9.0, 9.82], [-2.25, 2.25, 9.88], [-2.25, 2.25, 13.03], [0.0, 8.99, 13.03], [0.0, 8.99, 16.21], [-2.25, 2.25, 16.21], [-2.31, 2.26, 19.4], [0.01, 8.96, 19.41], [0.12, 8.8, 22.59], [-2.35, 2.14, 22.6], [-6.72, 9.0, 51.04], [-1.1, 3.37, 50.41], [-2.22, 1.13, 47.92], [-3.34, 4.5, 47.92], [-4.47, 2.25, 48.39], [-1.1, 3.37, 45.19], [-4.47, 2.25, 44.55], [-1.1, 3.37, 41.65], [-6.71, 8.99, 41.01], [-3.34, 4.5, 38.41], [-2.22, 1.12, 38.41], [-1.1, 3.37, 38.41], [-4.47, 2.25, 35.81], [-1.1, 3.37, 35.17], [-6.72, 8.99, 32.26], [-1.09, 3.37, 31.62], [-2.2, 1.15, 28.82], [-3.33, 4.47, 28.96], [-4.47, 2.25, 28.48], [-1.05, 3.43, 26.36], [-4.47, 2.24, 25.78], [-8.96, 4.5, 51.04], [1.15, 7.87, 50.41], [0.03, 5.62, 47.92], [-1.09, 9.0, 47.92], [-2.22, 6.75, 48.39], [1.15, 7.87, 45.19], [-2.22, 6.74, 44.55], [1.15, 7.87, 41.65], [-8.96, 4.49, 41.01], [-1.1, 8.99, 38.41], [0.03, 5.62, 38.41], [1.15, 7.87, 38.41], [-2.22, 6.74, 35.81], [1.15, 7.87, 35.17], [-8.96, 4.49, 32.26], [1.15, 7.87, 31.62], [0.05, 5.63, 28.95], [-1.11, 9.01, 28.96], [-2.22, 6.74, 28.67], [1.09, 7.91, 26.37], [-2.22, 6.75, 25.94], [-2.22, 6.75, 51.04], [-5.59, 5.62, 50.41], [-6.72, 3.37, 47.92], [-7.84, 6.75, 47.92], [-8.96, 4.5, 48.39], [-5.59, 5.62, 45.19], [-8.97, 4.5, 44.55], [-5.59, 5.62, 41.65], [-2.22, 6.74, 41.01], [-7.84, 6.74, 38.41], [-6.72, 3.37, 38.41], [-5.59, 5.62, 38.41], [-8.97, 4.49, 35.81], [-5.59, 5.62, 35.17], [-2.22, 6.74, 32.26], [-5.59, 5.62, 31.62], [-2.23, 12.34, 28.82], [-7.82, 6.73, 28.83], [-8.96, 4.49, 28.29], [-5.53, 5.57, 26.36], [-8.96, 4.49, 25.73], [-4.47, 2.25, 51.04], [-3.34, 10.12, 50.41], [-4.47, 7.87, 47.92], [-5.59, 11.24, 47.92], [-6.71, 9.0, 48.39], [-3.34, 10.11, 45.19], [-6.72, 8.99, 44.55], [-3.34, 10.12, 41.65], [-4.47, 2.25, 41.01], [-5.59, 11.24, 38.41], [-4.47, 7.87, 38.41], [-3.34, 10.12, 38.41], [-6.72, 8.99, 35.81], [-3.35, 10.12, 35.17], [-4.47, 2.25, 32.26], [-3.34, 10.12, 31.62], [-4.49, 7.85, 28.95], [-5.62, 11.26, 28.83], [-6.72, 8.99, 28.48], [-3.39, 10.06, 26.37], [-6.72, 8.99, 25.78]], "largest_force_eV_per_A": 0.028}, "notes_on_the_results": {"warnings": ["In the slab of Ba₄Sb₂O, the elements' potentials have shifted from the bulk's by amounts that differ by 0.26 eV, and their mean places its edges."]}, "run_times": ["structure search with the learned potential PET-MAD and D3 (144 atoms): 233 s on 16 vCPUs (AMD EPYC).", "r²SCAN+rVV10 potentials and edges of a bulk crystal in our DFT code, 2 runs (2 to 7 atoms): 4 to 7 s each on 16 vCPUs (AMD EPYC).", "HSE06 band edges of a bulk crystal in our DFT code, 2 runs (2 to 7 atoms): 4 to 7 s each on 16 vCPUs (AMD EPYC).", "r²SCAN+rVV10 relaxation of a slab in our DFT code, 3 runs (60 to 144 atoms): 47 to 323 s each on 16 vCPUs (AMD EPYC, Intel Xeon).", "r²SCAN+rVV10 single point of a slab in our DFT code, 3 runs (60 to 144 atoms): 30 to 213 s each on 16 vCPUs (Intel Xeon)."]}